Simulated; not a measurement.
{"property": "binding of a point defect to a dislocation", "host": "Al", "host_structure": "fcc", "dislocation": "1/2⟨110⟩ edge dislocation", "burgers_vector": "1/2⟨110⟩, 2.84 Å long", "line": "⟨112⟩", "glide_plane": "{111}", "defect": "Cu in place of Al", "series": ["Substitutes for Al, and its vacancy, at the 1/2⟨110⟩ edge dislocation in Al, by defect", "Cu in place of Al at the dislocations of Al, by dislocation", "Substitutional Cu at the 1/2⟨110⟩ edge dislocation in fcc elements, by host"], "definition": "The defect's energy in the perfect crystal less that at its best place found at the core, each over the same cell without it, so that a positive value means attraction. The defect is defined by the atoms added and removed, and may take any shape.", "cell": "A periodic cell of 744 atoms, 9.8 Å long along the line, has two straight dislocations of opposite sign. Each lies 25 Å from the nearest other, and the cell was strained to cancel its mean normal stresses across the line, which leaves shear stresses of up to 0.4 GPa. Like dislocations repeat every 44 Å on a glide plane, which makes a split or spread core narrower than a lone one. One dislocation takes the defect.", "method": "Plane-wave PAW DFT in our DFT code, at 0 K, with no vibrations or spin–orbit coupling. Every run has a cutoff of 330 eV (the middle of its fade, and below the program's default for many elements) and Gaussian smearing of 0.25 eV. PBEsol relaxed the structures, at its own lattice. The values in r²SCAN and RPBE are single points on those, scaled to each one's own volume. Each supercell's energy follows our DFT code's search for lower electronic states, magnetic ones included. The reference is a perfect supercell of 288 atoms with the same length along the line. Forces are under 0.02 eV/Å, with the atoms over 11 Å across the line from the defect held, on a 1×1×2 k-mesh that is shifted by a quarter step. Half-shifted meshes of 2×2×7 and 3×3×7 in the two cells, run from the same moments with no new search, change PBEsol's binding by -0.03 eV, which is added to each method's value. They also decide between places within 0.08 eV.", "search": "At the core the learned potential PET-MAD made 45 relaxations, from unlike sites and from random leaps. DFT relaxed 6 structures: the lowest of those and some sites picked for their strain or bonding. The perfect crystal was searched likewise, with 1 in DFT.", "known_errors": "This kind of calculation narrowly missed its check against measurements. r²SCAN gave 9 of 13 bindings within a factor of 1.5 (median error 18%), while H in Al, N in Fe, O in Ta and Ag in Al were 36 to 70% too weak. Differences between like cases had 13 of 16 signs right, but a median error of 53%, where 50% was allowed. That covers only the hosts Al, Fe, Ni, Cu, Ag, Ta and W. In a test with embedded-atom potentials, this cell bound a vacancy 16% more strongly in Al and 26% more strongly in Cu than a cell over twice as wide. In 5 DFT repeats, a line at least half as long again changed the binding by 0.015 eV (3%) on average. In 11 random cases, a search twice as wide and from another seed changed none by over 0.03 eV (3%). On nine bindings in Al, Cu, Mo and W, eight of them in smaller cells, r²SCAN in VASP differed by 0.012 eV (2%) on average, and by at most 0.035 eV (9%). On 27 in Al, Nb and Ta it differed by 0.029 eV (4%) on average, and most for Fe, whose moments differed too: by 0.12 eV (14%) in Ta, and by 0.23 eV in Nb, where our DFT code found no binding. In 58 tests of r²SCAN, PBEsol and RPBE on small cells, these settings gave forces within 0.5% of those at 600 eV with the default cores.", "binding_energy_eV": {"PBEsol": 0.22, "r²SCAN": 0.23, "RPBE": 0.17}, "agreement": "All find attraction. They span 0.06 eV, or 29% of their mean size.", "by_place": {"about": "PBEsol's binding at each unlike place that it relaxed, on the relaxations' mesh, plus the finer meshes' change of the best place's binding. So the other rows can be 0.1 eV off.", "columns": ["x from the core's middle (Å)", "y", "the clean site's volume (% over the crystal's)", "nearest atoms", "binding (eV)"], "rows": [[-3.4, -1.1, -2.0, "11 Al at 2.60–2.88 Å", 0.22], [4.6, -1.1, -1.9, "11 Al at 2.60–2.87 Å", 0.2], [1.9, -1.2, -1.7, "11 Al at 2.57–3.01 Å", 0.19], [3.3, -3.4, -2.4, "12 Al at 2.67–2.94 Å", 0.08], [3.4, -12.7, 0.0, "12 Al at 2.77–2.81 Å", 0.01, "between the dislocations"], [-2.8, 1.5, 8.0, "10 Al at 2.59–3.21 Å", -0.14]]}, "structures_in_PBEsol": {"about": "Of the main states. Atoms are given in Å from the guest, with z along the line, and at the core y normal to {111}. The crystal's nearest neighbours are 2.84 Å apart. A Löwdin charge depends on its basis, and suits only a comparison of the two places.", "clean_core": {"atoms_unlike_the_crystal's_by_common_neighbour_analysis_in_4.92_ang_of_line": {"hcp": 7, "other": 8}}, "at_the_core": {"ang_from_the_core's_middle": 3.6, "side": "the extra half-plane's (compressed)", "clean_site's_Voronoi_volume_percent_over_the_crystal's": -2.0, "nearest_atoms": "11 Al at 2.60–2.88 Å", "ang_off_its_site": 0.13, "host_atoms_that_moved_over_0.3_bonds": 0, "Lowdin_charge_e": 0.82, "moment_added_to_the_cell_muB": 0.0, "atoms": ["Cu 0.00 0.00 0.00", "Al 2.59 0.17 -0.13", "Al -2.58 0.29 0.09", "Al 1.30 0.14 2.30", "Al -1.42 -2.14 -0.74", "Al -1.28 0.20 -2.35", "Al 1.28 -2.22 -0.77", "Al -0.59 2.40 1.08", "Al -0.07 -2.21 1.68", "Al -1.33 0.13 2.50", "Al 0.92 2.40 -1.23", "Al 1.35 0.07 -2.55", "Al -2.19 2.62 -1.42", "Al 2.58 2.51 1.28", "Al 2.66 -2.27 1.67", "Al -2.81 -2.11 1.74", "Al -0.07 -2.24 -3.23"]}, "in_the_perfect_crystal": {"nearest_atoms": "12 Al at 2.79 Å", "ang_off_its_site": 0.0, "host_atoms_that_moved_over_0.3_bonds": 0, "Lowdin_charge_e": 0.82, "moment_added_to_the_cell_muB": 0.0, "atoms": ["Cu 0.00 0.00 0.00", "Al -2.79 0.00 0.00", "Al 0.00 -2.27 1.61", "Al 2.79 0.00 0.00", "Al -1.39 -2.28 -0.81", "Al 0.00 2.28 -1.61", "Al 1.39 -2.28 -0.81", "Al 1.39 2.28 0.81", "Al 1.39 0.00 2.42", "Al -1.39 0.00 -2.42", "Al -1.39 2.28 0.81", "Al -1.39 0.00 2.42", "Al 1.39 0.00 -2.42", "Al 2.84 -2.32 1.64", "Al -2.84 2.32 -1.64", "Al -2.84 -2.32 1.64", "Al 2.84 2.32 -1.64", "Al 0.00 -2.32 -3.29", "Al 0.00 2.32 3.29"]}}, "run_times": ["PBEsol relaxation of the host alone in the dipole's cell, with a search for lower electronic states, in our DFT code (744 atoms): 41 s on one H100.", "a search of a defect's sites and shapes, with the learned potential PET-MAD, 2 runs (288 to 744 atoms): 95 to 304 s each on 16 vCPUs (AMD EPYC).", "PBEsol relaxation of the defect in the dipole's cell, with a search for lower electronic states, in our DFT code (744 atoms): 53 s on one H100.", "PBEsol relaxation of the defect in the dipole's cell, with a search for lower electronic states, in our DFT code, 5 runs (744 atoms): 46 to 54 s each on one H200.", "PBEsol single point of the host alone in the dipole's cell, on a finer mesh, in our DFT code (744 atoms): 31 s on one H100.", "PBEsol single point of the defect in the dipole's cell, on a finer mesh, in our DFT code, 2 runs (744 atoms): 37 to 39 s each on one H200.", "PBEsol single point of the defect in the dipole's cell, on a finer mesh, in our DFT code (744 atoms): 42 s on one H100.", "r²SCAN single point of the defect in the dipole's cell, with a search for lower electronic states, in our DFT code (744 atoms): 59 s on one H200.", "r²SCAN single point of the host alone in the dipole's cell, with a search for lower electronic states, in our DFT code (744 atoms): 47 s on one H100.", "RPBE single point of the defect in the dipole's cell, with a search for lower electronic states, in our DFT code (744 atoms): 36 s on one H200.", "RPBE single point of the host alone in the dipole's cell, with a search for lower electronic states, in our DFT code (744 atoms): 30 s on one H200.", "PBEsol relaxation of the host alone in the perfect supercell, with a search for lower electronic states, in our DFT code (288 atoms): 209 s on 8 vCPUs (AMD EPYC).", "PBEsol relaxation of the defect in the perfect supercell, with a search for lower electronic states, in our DFT code (288 atoms): 301 s on 8 vCPUs (AMD EPYC).", "PBEsol single point of the host alone in the perfect supercell, on a finer mesh, in our DFT code (288 atoms): 161 s on 32 vCPUs (AMD EPYC).", "PBEsol single point of the defect in the perfect supercell, on a finer mesh, in our DFT code (288 atoms): 165 s on 32 vCPUs (AMD EPYC).", "r²SCAN single point of the defect in the perfect supercell, with a search for lower electronic states, in our DFT code (288 atoms): 369 s on 8 vCPUs (AMD EPYC).", "r²SCAN single point of the host alone in the perfect supercell, with a search for lower electronic states, in our DFT code (288 atoms): 309 s on 8 vCPUs (AMD EPYC).", "RPBE single point of the defect in the perfect supercell, with a search for lower electronic states, in our DFT code (288 atoms): 239 s on 8 vCPUs (AMD EPYC).", "RPBE single point of the host alone in the perfect supercell, with a search for lower electronic states, in our DFT code (288 atoms): 231 s on 8 vCPUs (AMD EPYC)."]}